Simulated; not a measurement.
{"formula": "Fe4P6ON12", "space_group": "I-43m", "property": "band gap", "method": {"name": "HSE06, without phonons or spin–orbit coupling", "program": "dft", "known_error": "In our tests on 44 magnetic insulators of 3d metals, HSE06 missed the measured gap, mostly an edge of absorption, by 0.7 eV on average, and was usually too wide."}, "notes": ["The least direct gap is taken within one spin.", "HSE06's band edges were sought on its k-mesh, at points where the ground state's bands lie at or near their edges, and where its own levels pointed to a narrower gap. So a place that symmetry doesn't fix is usually taken from those bands, and is only rough.", "Excitations within a partly filled d shell can absorb light far below this gap.", "Coordinates of k are in the reciprocal axes of the conventional cell.", "The remaining notes are on the crystal's structure and ground state.", "r²SCAN can choose the wrong magnetic order, or give one to a crystal that really has none."], "caution": "The crystal's structure or ground state is in some doubt; see the notes after the results.", "values": {"band_gap_eV": 3.62, "gap_type": "between opposite spins", "valence_top_at": "Γ", "conduction_bottom_at": "near k = (0.57, 0.3, 0.27)", "least_direct_gap_eV": 3.64, "least_direct_gap_at": "Γ"}, "structure": {"cell": {"a": 8.055}, "sites": [["Fe", "8c", 0.1458, 0.1458, 0.1458], ["P", "12d", 0.25, 0.5, 0], ["O", "2a", 0, 0, 0], ["N", "24g", 0.1381, 0.1381, 0.4028]], "relaxed_in": "r²SCAN", "starting_structure": "a guess, made by putting other elements into another crystal's structure, and relaxing or resizing it with learned potentials"}, "ground_state": {"method": "r²SCAN", "program": "dft", "energy_above_hull_meV_per_atom": 0, "band_gap_eV": 0.97, "magnetic_order": "ferrimagnetic"}, "notes_on_the_results": {"notes": ["The valence top is in the spin of the positive moments, and the conduction bottom in the other.", "The remaining notes are on the crystal's structure and ground state.", "Its opposed Fe moments are equal, as in an antiferromagnet, and it counts as ferrimagnetic only because the cell that was calculated lacks the symmetry that relates their sites in the structure that is given.", "A distortion to a lower symmetry strains the crystal by up to 0.2% and shifts atoms by up to 0.05 Å, which is averaged out in the structure that is given."]}, "run_times": {"this_property": ["HSE06 single point with band energies (23 atoms, 3×3×3 k-mesh, bands at 10 k-points, spin-polarised): 2.7 min on 16 vCPUs (AMD EPYC)."]}}